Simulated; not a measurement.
{"material": "Fm-3m VN(100) on I-42d CuPN₂(101)", "family": "metals on semiconductors and insulators", "design": {"substrate": "CuPN2", "film": "VN", "fit": 1}, "method": "One abrupt interface between two stoichiometric slabs in vacuum, at 0 K, with the film strained to the substrate. Indices are on the axes of each space group's standard setting. Each crystal was relaxed beforehand in r²SCAN+rVV10 in VASP. The learned potential PET-MAD ranked its faces and endings, and with D3 chose the arrangement, and but for magnetic metals and some other magnets set the film's thinning and inner displacements and each slab's far face, which DFT holds as they are. r²SCAN+rVV10 in our DFT code (PAW, 480 eV, dipole correction) relaxed up to 6 Å on each side of the interface, and the same atoms of each slab alone, for up to three pairs of endings. The values are those of the pair with the highest work of separation less the cost of its two cuts, which is the potential's less what the bare slabs gain in DFT. Band edges are those of the unstrained bulk crystals in HSE06, plus any spin–orbit shift from r²SCAN in VASP, lined up by the atoms' potentials in each slab's middle, and followed to the interface along any field there.", "check_against_measurements": {"summary": "The barriers were compared with published measurements on 249 pairs, whatever face was measured and with a pair's two barriers related by its measured gap, and were 0.45 eV off for electrons and 0.53 for holes (root mean square), with the largest misses on wide gaps. Their differences between two substrates under one metal beat predicting none, though for electrons only narrowly without the gaps of over 5 eV, but those between two metals on one substrate didn't: they were 0.44 eV off against 0.38, though 70% of those measured at 0.2 eV or more had the right sign. The works were compared with those of 62 pairs, mostly from liquid drops on ceramics or glass and then raised by 28% (the median by which the solid metals' calculated surface energies exceed their liquids' measured surface tensions), and were 0.76 J/m² too high on average, most of all on nitrides, SiC and diamond, and their differences were worse than predicting none (1.04 against 0.54 J/m²). The dipole is unchecked. Where two metals' barriers were calculated to differ by 0.65 eV or more, the measured difference was typically a third of that, so a ranking of metals is the calculation's, and may not hold in real contacts. The 25 electron barriers that were calculated at 0.6 eV or less, with 1.5 eV or more for holes, were 0.5 eV too low on average. About a fifth of the library was added after this comparison: most of its magnets, ordered alloys and semimetals, every crystal of over 24 atoms, and those with Pr, Nd or a noble gas. Eleven electron barriers with those metals, seven of them Cr's, were then 0.77 eV off, or 0.43 without Cr on BN, which was 2.2 eV too low. Three more were stopped unfinished.", "properties": {"electron barrier": {"bar": "missed, with an error in a change of substrate of 0.63 eV, against a bar of 0.40 and 1.31 for predicting no change", "least_change_taken_as_resolved": "0.65 eV"}, "hole barrier": {"bar": "missed, with an error in a change of substrate of 0.80 eV, against a bar of 0.40 and 1.71 for predicting no change", "least_change_taken_as_resolved": "0.8 eV"}}, "failed": {"a barrier's change between two metals on one substrate": "an error of 0.44 eV, against a bar of 0.40 and 0.38 for predicting no change", "work of separation": "an error in a change of 1.04 J/m², against a bar of 0.45 and 0.54 for predicting no change"}}, "known_limit": "Against measurements of liquid metals on crystals with a gap, this method's works of separation did worse than predicting no change. They are those of ideal, clean faces, and can be many times the measured ones, above all on diamond, SiC and nitrides. Our DFT code often warns that a k-mesh, which is shifted off Γ, lacks the crystal's symmetry. For 107 bulk crystals with that warning, the HSE06 gaps were within 0.1 eV of VASP's. Its effect on the slabs is untested.", "warnings": ["VN is taken to have no magnetic order, and so has no spin here, whether or not r²SCAN would give it a moment.", "Nothing tests how far the two crystals would react in time, or whether this interface could be grown. Other faces, endings or oxygen contents can give very different values."], "caution": "Some of these results are doubtful; see the notes after them.", "substrate": {"formula": "CuPN2", "space_group": "I-42d", "lattice_lengths_A": [4.45, 4.45, 7.667], "face": "(101)", "cells_in_the_ending": 2, "outer_planes_before_relaxing": "Cu, N at 0.5 Å, Cu at 1.0 Å, P₂N₂ at 1.8 Å", "on_the_relaxed_bare_face": "each element's outermost atom lies at a depth of 0.0 Å for Cu, 0.2 Å for N and 1.5 Å for P", "hse06_gap_eV": 3.29, "r2scan_rvv10_gap_without_spin_orbit_coupling_eV": 2.12, "spin_orbit_coupling_included": true, "bare_ionisation_energy_eV": 6.27, "bare_electron_affinity_eV": 2.98}, "film": {"formula": "VN", "space_group": "Fm-3m", "lattice_lengths_A": [4.099, 4.099, 4.099], "face": "(100)", "cells_in_the_ending": 1, "outer_planes_before_relaxing": "VN, VN at 2.0 Å", "on_the_relaxed_bare_face": "each element's outermost atom lies at a depth of 0.0 Å for N and 0.3 Å for V", "note": "The lattice lengths are the unstrained crystal's, and the bare levels the strained film's.", "bare_work_function_eV": 3.66}, "fit": "9 cells of VN(100) on 4 of CuPN₂(101), with [01-1] along [10-1], in 78.9 Å² and 268 atoms; the film is strained by +2.3% and +1.9% in the plane and −0.9% along its normal", "values": {"electron_barrier_eV": 2.12, "hole_barrier_eV": 1.17, "work_of_separation_J_per_m2": 1.8, "shortest_distance_across_A": 1.85, "interface_dipole_eV": -1.44}, "standard_errors": {"electron_barrier_eV": 0.2, "hole_barrier_eV": 0.2, "interface_dipole_eV": 0.2}, "definitions": {"electron_barrier_eV": "The substrate's conduction edge less the Fermi level.", "hole_barrier_eV": "The Fermi level less the substrate's valence edge.", "work_of_separation_J_per_m2": "The energy to part the interface into two relaxed slabs, with the film still strained.", "shortest_distance_across_A": "The shortest distance between an atom of the substrate and one of the film.", "interface_dipole_eV": "How far joining raises the film's levels against the substrate's, from where a common vacuum level puts them.", "standard_errors": "Rough allowances for tied endings, a field in a slab, charge in r²SCAN's bands or a semimetal's gap on the k-mesh. They aren't statistical, and leave out the method's own error."}, "search": ["the learned potential PET-MAD, with D3's dispersion, relaxed 32 placings, and has a work of separation of 2.03 J/m² for this one", "CuPN₂(101) is made neutral by a partly filled outer plane, and ends, before relaxing and in 2 cells of its face, in Cu, N at 0.5 Å, Cu at 1.0 Å, P₂N₂ at 1.8 Å", "VN ends, before relaxing and in one cell of its face, in VN, VN at 2.0 Å"], "other_endings": [], "bonding": "shortest distance across 1.85 Å (N–Cu, the film's atom first); contacts within 1.17 times their covalent radii and 0.7 Å of both atoms' shortest: N–Cu 5.1 per nm² at 1.85–2.05 Å, V–N 2.5 per nm² at 1.88–2.00 Å, V–Cu 2.5 per nm² at 2.46–2.72 Å", "structure": {"cell_A": [[0.0, 8.865, 0.0], [-8.9, 0.0, 0.0], [0.0, 0.0, 44.8]], "symbols": "Cu N Cu N N P P N N P P N N Cu Cu N N Cu Cu N N P P N N P P N N Cu Cu N N Cu Cu N N P P N N P P N N Cu Cu N N Cu Cu N N P P N N P P N N Cu Cu N N Cu Cu N N P P N N P P N N Cu N Cu Cu N Cu N N P P N N P P N N Cu Cu N N Cu Cu N N P P N N P P N N Cu Cu N N Cu Cu N N P P N N P P N N Cu Cu N N Cu Cu N N P P N N P P N N Cu Cu N N Cu Cu N N P P N N P P N N Cu N Cu V N V N V N V N V N V N V N V N V N V N V N V N V N V N V N V N V N V N V N V N V N V N V N V N V N V N V N V N V N V N V N V N V N V N V N V N V N V N V N V N V N V N V N V N V N V N V N V N V N V N V N V N V N V N", "substrate_atoms": 160, "positions_from_the_learned_potential_A": [[-4.44, 6.99, 6.73], [-2.9, 8.02, 6.84], [-4.23, 0.45, 7.55], [-1.14, 6.46, 8.18], [-3.33, 2.1, 8.15], [-2.24, 7.7, 8.25], [-4.48, 3.33, 8.15], [-3.7, 4.66, 8.84], [-1.44, 0.25, 8.79], [-4.44, 6.03, 9.25], [-2.21, 1.66, 9.23], [-3.32, 7.24, 9.5], [-1.09, 2.83, 9.49], [-4.44, 8.81, 10.18], [-2.22, 4.38, 10.13], [-0.77, 5.77, 10.72], [-2.98, 1.33, 10.7], [-2.23, 7.14, 11.18], [-4.47, 2.68, 11.17], [-1.11, 8.71, 11.98], [-3.34, 4.27, 11.98], [-2.23, 1.05, 12.12], [-4.45, 5.48, 12.13], [-3.71, 6.87, 12.62], [-1.49, 2.43, 12.62], [-4.45, 8.25, 13.1], [-2.22, 3.82, 13.1], [-3.34, 0.59, 13.26], [-1.11, 5.02, 13.26], [-4.45, 2.16, 14.07], [-2.22, 6.6, 14.07], [-0.74, 7.98, 14.55], [-2.96, 3.55, 14.55], [-2.22, 0.51, 15.03], [-4.45, 4.94, 15.03], [-1.11, 2.08, 15.83], [-3.34, 6.51, 15.83], [-2.22, 3.28, 15.99], [-4.45, 7.71, 15.99], [-3.71, 0.24, 16.47], [-1.49, 4.67, 16.47], [-4.45, 1.62, 16.95], [-2.22, 6.06, 16.95], [-3.34, 2.82, 17.11], [-1.11, 7.25, 17.11], [-4.45, 4.4, 17.91], [-2.22, 8.83, 17.91], [-0.74, 1.35, 18.4], [-2.96, 5.78, 18.4], [-2.22, 2.74, 18.88], [-4.45, 7.17, 18.88], [-1.11, 4.32, 19.68], [-3.34, 8.75, 19.68], [-2.22, 5.51, 19.84], [-4.45, 1.08, 19.84], [-3.71, 2.47, 20.32], [-1.49, 6.9, 20.32], [-4.46, 3.85, 20.83], [-2.22, 8.3, 20.78], [-3.34, 5.06, 20.96], [-1.11, 0.64, 20.96], [-4.44, 6.63, 21.73], [-2.24, 2.21, 21.8], [-0.74, 3.58, 22.27], [-3.0, 8.02, 22.17], [-2.22, 4.92, 22.74], [-4.5, 0.52, 22.85], [-1.09, 6.52, 23.36], [-3.34, 2.05, 23.48], [-2.2, 7.75, 23.59], [-4.45, 3.23, 23.73], [-3.66, 4.64, 24.15], [-1.45, 0.24, 24.06], [-4.43, 6.07, 24.53], [-2.26, 1.54, 24.78], [-3.37, 7.3, 24.6], [-1.16, 2.81, 24.83], [-2.26, 4.22, 25.81], [-1.0, 5.89, 25.91], [-2.45, 7.17, 26.27], [-8.89, 6.99, 6.73], [-7.35, 8.02, 6.84], [-8.68, 0.45, 7.55], [-5.59, 6.46, 8.18], [-7.78, 2.1, 8.15], [-6.69, 7.7, 8.25], [-0.03, 3.33, 8.15], [-8.15, 4.66, 8.84], [-5.89, 0.25, 8.79], [-8.89, 6.03, 9.25], [-6.66, 1.66, 9.23], [-7.77, 7.24, 9.5], [-5.54, 2.83, 9.49], [-8.89, 8.81, 10.18], [-6.67, 4.38, 10.13], [-5.22, 5.77, 10.72], [-7.43, 1.33, 10.7], [-6.68, 7.14, 11.18], [-0.02, 2.68, 11.17], [-5.56, 8.71, 11.98], [-7.79, 4.27, 11.98], [-6.68, 1.05, 12.12], [-0.0, 5.48, 12.13], [-8.16, 6.87, 12.62], [-5.94, 2.43, 12.62], [-8.9, 8.25, 13.1], [-6.68, 3.82, 13.1], [-7.79, 0.59, 13.26], [-5.56, 5.02, 13.26], [-8.9, 2.16, 14.07], [-6.68, 6.6, 14.07], [-5.19, 7.98, 14.55], [-7.41, 3.55, 14.55], [-6.68, 0.51, 15.03], [-8.9, 4.94, 15.03], [-5.56, 2.08, 15.83], [-7.79, 6.51, 15.83], [-6.68, 3.28, 15.99], [-8.9, 7.71, 15.99], [-8.16, 0.24, 16.47], [-5.94, 4.67, 16.47], [-8.9, 1.62, 16.95], [-6.68, 6.06, 16.95], [-7.79, 2.82, 17.11], [-5.56, 7.25, 17.11], [-8.9, 4.4, 17.91], [-6.68, 8.83, 17.91], [-5.19, 1.35, 18.4], [-7.41, 5.78, 18.4], [-6.68, 2.74, 18.88], [-8.9, 7.17, 18.88], [-5.56, 4.32, 19.68], [-7.79, 8.75, 19.68], [-6.68, 5.51, 19.84], [-8.9, 1.08, 19.84], [-8.16, 2.47, 20.32], [-5.94, 6.9, 20.32], [-0.01, 3.85, 20.83], [-6.68, 8.3, 20.81], [-7.78, 5.05, 20.97], [-5.56, 0.63, 20.97], [-8.86, 6.63, 21.7], [-6.7, 2.2, 21.82], [-5.21, 3.57, 22.26], [-7.44, 8.02, 22.22], [-6.72, 4.91, 22.81], [-8.87, 0.56, 22.79], [-5.58, 6.5, 23.4], [-7.78, 2.09, 23.52], [-6.69, 7.74, 23.67], [-0.02, 3.26, 23.77], [-8.17, 4.65, 24.27], [-5.95, 0.22, 24.21], [-0.07, 6.08, 24.59], [-6.74, 1.6, 24.83], [-7.82, 7.25, 24.75], [-5.55, 2.81, 24.85], [-6.42, 4.33, 25.87], [-5.08, 5.86, 25.97], [-6.57, 7.17, 26.22], [-6.06, 1.42, 37.84], [-7.54, 2.9, 38.07], [-7.54, 8.81, 36.05], [-6.06, 1.42, 35.97], [-6.07, 1.42, 33.94], [-7.55, 8.81, 33.94], [-7.52, 0.13, 32.01], [-5.97, 1.41, 31.94], [-6.1, 1.26, 29.9], [-7.65, 8.79, 29.98], [-7.52, 0.08, 28.07], [-6.07, 1.44, 27.85], [-6.06, 4.38, 37.84], [-7.54, 5.86, 38.07], [-7.54, 2.9, 36.05], [-6.06, 4.38, 35.97], [-6.07, 4.37, 33.94], [-7.55, 2.9, 33.94], [-7.56, 2.69, 32.02], [-6.16, 4.35, 31.94], [-5.87, 4.36, 29.95], [-7.56, 2.83, 29.95], [-7.58, 2.67, 28.07], [-6.12, 4.25, 27.92], [-6.06, 7.33, 37.84], [-7.54, 8.81, 38.07], [-7.54, 5.85, 36.05], [-6.06, 7.33, 35.97], [-6.07, 7.33, 33.94], [-7.55, 5.85, 33.94], [-7.75, 5.83, 31.97], [-6.06, 7.33, 31.97], [-6.08, 7.53, 29.97], [-7.45, 5.83, 30.0], [-7.58, 5.78, 28.15], [-6.13, 7.46, 28.01], [-3.1, 1.42, 37.84], [-4.58, 2.9, 38.07], [-4.57, 8.81, 36.05], [-3.09, 1.42, 35.97], [-3.1, 1.42, 33.94], [-4.58, 8.81, 33.94], [-4.35, 8.75, 32.03], [-3.14, 1.46, 31.93], [-2.95, 1.37, 29.9], [-4.52, 8.79, 29.98], [-4.69, 0.05, 28.1], [-3.18, 1.4, 27.88], [-3.1, 4.38, 37.84], [-4.58, 5.86, 38.07], [-4.57, 2.9, 36.05], [-3.09, 4.38, 35.97], [-3.1, 4.37, 33.94], [-4.58, 2.9, 33.94], [-4.59, 3.08, 31.95], [-3.01, 4.36, 31.91], [-3.2, 4.41, 29.84], [-4.57, 2.82, 29.94], [-4.62, 2.85, 28.06], [-3.15, 4.22, 27.71], [-3.1, 7.33, 37.84], [-4.58, 8.81, 38.07], [-4.57, 5.85, 36.05], [-3.09, 7.33, 35.97], [-3.1, 7.33, 33.94], [-4.58, 5.85, 33.94], [-4.58, 5.64, 31.95], [-3.09, 7.2, 31.91], [-3.13, 7.1, 29.75], [-4.65, 5.88, 29.86], [-4.55, 5.52, 27.84], [-3.24, 7.45, 27.93], [-0.13, 1.42, 37.84], [-1.61, 2.9, 38.07], [-1.61, 8.81, 36.05], [-0.12, 1.42, 35.97], [-0.13, 1.42, 33.94], [-1.62, 8.81, 33.94], [-1.81, 8.78, 32.0], [-0.2, 1.35, 31.91], [-0.26, 1.39, 29.85], [-1.63, 8.69, 29.94], [-1.67, 0.12, 28.05], [-0.17, 1.39, 27.8], [-0.13, 4.38, 37.84], [-1.61, 5.86, 38.07], [-1.61, 2.9, 36.05], [-0.12, 4.38, 35.97], [-0.13, 4.37, 33.94], [-1.62, 2.9, 33.94], [-1.61, 2.77, 31.99], [-0.13, 4.26, 31.95], [-0.12, 4.48, 29.94], [-1.63, 2.94, 29.89], [-1.68, 2.69, 27.99], [-0.02, 4.22, 27.95], [-0.13, 7.33, 37.84], [-1.61, 8.81, 38.07], [-1.61, 5.85, 36.05], [-0.12, 7.33, 35.97], [-0.13, 7.33, 33.94], [-1.62, 5.85, 33.94], [-1.45, 5.81, 31.9], [-0.15, 7.4, 31.99], [-0.15, 7.13, 30.01], [-1.65, 5.78, 29.81], [-1.03, 5.81, 27.78], [-0.03, 7.37, 28.03]], "relaxed_positions_A": [[-4.44, 6.99, 6.73], [-2.9, 8.02, 6.84], [-4.23, 0.45, 7.55], [-1.14, 6.46, 8.18], [-3.33, 2.1, 8.15], [-2.24, 7.7, 8.25], [-4.48, 3.33, 8.15], [-3.7, 4.66, 8.84], [-1.44, 0.25, 8.79], [-4.44, 6.03, 9.25], [-2.21, 1.66, 9.23], [-3.32, 7.24, 9.5], [-1.09, 2.83, 9.49], [-4.44, 8.81, 10.18], [-2.22, 4.38, 10.13], [-0.77, 5.77, 10.72], [-2.98, 1.33, 10.7], [-2.23, 7.14, 11.18], [-4.47, 2.68, 11.17], [-1.11, 8.71, 11.98], [-3.34, 4.27, 11.98], [-2.23, 1.05, 12.12], [-4.45, 5.48, 12.13], [-3.71, 6.87, 12.62], [-1.49, 2.43, 12.62], [-4.45, 8.25, 13.1], [-2.22, 3.82, 13.1], [-3.34, 0.59, 13.26], [-1.11, 5.02, 13.26], [-4.45, 2.16, 14.07], [-2.22, 6.6, 14.07], [-0.74, 7.98, 14.55], [-2.96, 3.55, 14.55], [-2.22, 0.51, 15.03], [-4.45, 4.94, 15.03], [-1.11, 2.08, 15.83], [-3.34, 6.51, 15.83], [-2.22, 3.28, 15.99], [-4.45, 7.71, 15.99], [-3.71, 0.24, 16.47], [-1.49, 4.67, 16.47], [-4.45, 1.62, 16.95], [-2.22, 6.06, 16.95], [-3.34, 2.82, 17.11], [-1.11, 7.25, 17.11], [-4.45, 4.4, 17.91], [-2.22, 8.83, 17.91], [-0.74, 1.35, 18.4], [-2.96, 5.78, 18.4], [-2.22, 2.74, 18.88], [-4.45, 7.17, 18.88], [-1.11, 4.32, 19.68], [-3.34, 8.75, 19.68], [-2.22, 5.51, 19.84], [-4.45, 1.08, 19.84], [-3.71, 2.47, 20.32], [-1.49, 6.9, 20.32], [-4.46, 3.86, 20.82], [-2.22, 8.29, 20.79], [-3.34, 5.06, 20.97], [-1.11, 0.63, 20.97], [-4.45, 6.63, 21.76], [-2.25, 2.21, 21.79], [-0.75, 3.57, 22.26], [-2.99, 8.03, 22.2], [-2.23, 4.95, 22.75], [-4.51, 0.57, 22.81], [-1.08, 6.56, 23.43], [-3.33, 2.08, 23.48], [-2.2, 7.78, 23.63], [-4.45, 3.28, 23.72], [-3.67, 4.66, 24.18], [-1.46, 0.26, 24.12], [-4.42, 6.09, 24.6], [-2.26, 1.59, 24.77], [-3.34, 7.31, 24.67], [-1.15, 2.83, 24.85], [-2.16, 4.24, 25.85], [-0.94, 5.93, 25.99], [-2.46, 7.14, 26.36], [-8.89, 6.99, 6.73], [-7.35, 8.02, 6.84], [-8.68, 0.45, 7.55], [-5.59, 6.46, 8.18], [-7.78, 2.1, 8.15], [-6.69, 7.7, 8.25], [-0.03, 3.33, 8.15], [-8.15, 4.66, 8.84], [-5.89, 0.25, 8.79], [-8.89, 6.03, 9.25], [-6.66, 1.66, 9.23], [-7.77, 7.24, 9.5], [-5.54, 2.83, 9.49], [-8.89, 8.81, 10.18], [-6.67, 4.38, 10.13], [-5.22, 5.77, 10.72], [-7.43, 1.33, 10.7], [-6.68, 7.14, 11.18], [-0.02, 2.68, 11.17], [-5.56, 8.71, 11.98], [-7.79, 4.27, 11.98], [-6.68, 1.05, 12.12], [-0.0, 5.48, 12.13], [-8.16, 6.87, 12.62], [-5.94, 2.43, 12.62], [-8.9, 8.25, 13.1], [-6.68, 3.82, 13.1], [-7.79, 0.59, 13.26], [-5.56, 5.02, 13.26], [-8.9, 2.16, 14.07], [-6.68, 6.6, 14.07], [-5.19, 7.98, 14.55], [-7.41, 3.55, 14.55], [-6.68, 0.51, 15.03], [-8.9, 4.94, 15.03], [-5.56, 2.08, 15.83], [-7.79, 6.51, 15.83], [-6.68, 3.28, 15.99], [-8.9, 7.71, 15.99], [-8.16, 0.24, 16.47], [-5.94, 4.67, 16.47], [-8.9, 1.62, 16.95], [-6.68, 6.06, 16.95], [-7.79, 2.82, 17.11], [-5.56, 7.25, 17.11], [-8.9, 4.4, 17.91], [-6.68, 8.83, 17.91], [-5.19, 1.35, 18.4], [-7.41, 5.78, 18.4], [-6.68, 2.74, 18.88], [-8.9, 7.17, 18.88], [-5.56, 4.32, 19.68], [-7.79, 8.75, 19.68], [-6.68, 5.51, 19.84], [-8.9, 1.08, 19.84], [-8.16, 2.47, 20.32], [-5.94, 6.9, 20.32], [-0.01, 3.85, 20.83], [-6.68, 8.29, 20.82], [-7.78, 5.05, 20.97], [-5.56, 0.63, 20.97], [-8.87, 6.61, 21.74], [-6.71, 2.18, 21.84], [-5.21, 3.58, 22.26], [-7.43, 8.01, 22.24], [-6.73, 4.93, 22.82], [-8.9, 0.61, 22.78], [-5.57, 6.51, 23.47], [-7.78, 2.12, 23.53], [-6.68, 7.74, 23.7], [-0.03, 3.3, 23.76], [-8.2, 4.69, 24.24], [-5.95, 0.24, 24.2], [-0.04, 6.1, 24.64], [-6.73, 1.62, 24.83], [-7.78, 7.25, 24.82], [-5.55, 2.83, 24.84], [-5.97, 4.1, 26.21], [-5.04, 5.9, 26.07], [-6.56, 7.23, 26.34], [-5.98, 1.41, 37.99], [-7.46, 2.89, 38.22], [-7.46, 8.8, 36.2], [-5.97, 1.41, 36.11], [-5.98, 1.41, 34.09], [-7.46, 8.79, 34.09], [-7.47, 0.19, 32.12], [-5.87, 1.43, 32.09], [-5.99, 1.24, 30.07], [-7.59, 8.8, 30.12], [-7.51, 0.07, 28.22], [-5.97, 1.46, 28.03], [-5.98, 4.36, 37.99], [-7.46, 5.84, 38.22], [-7.46, 2.89, 36.2], [-5.97, 4.36, 36.11], [-5.98, 4.36, 34.09], [-7.46, 2.88, 34.09], [-7.49, 2.62, 32.14], [-6.08, 4.37, 32.12], [-5.83, 4.37, 30.16], [-7.48, 2.85, 30.09], [-7.49, 2.64, 28.19], [-6.03, 4.33, 28.11], [-5.98, 7.32, 37.99], [-7.46, 8.8, 38.22], [-7.46, 5.84, 36.2], [-5.97, 7.32, 36.11], [-5.98, 7.32, 34.09], [-7.46, 5.84, 34.09], [-7.65, 5.86, 32.06], [-5.96, 7.33, 32.12], [-6.0, 7.57, 30.14], [-7.42, 5.86, 30.13], [-7.58, 5.84, 28.3], [-6.06, 7.48, 28.12], [-3.01, 1.41, 37.99], [-4.49, 2.89, 38.22], [-4.49, 8.8, 36.2], [-3.0, 1.41, 36.11], [-3.01, 1.41, 34.09], [-4.5, 8.79, 34.09], [-4.26, 8.78, 32.14], [-3.04, 1.51, 32.07], [-2.85, 1.4, 30.02], [-4.4, 8.81, 30.11], [-4.62, 0.05, 28.23], [-3.06, 1.4, 27.97], [-3.01, 4.36, 37.99], [-4.49, 5.84, 38.22], [-4.49, 2.89, 36.2], [-3.0, 4.36, 36.11], [-3.01, 4.36, 34.09], [-4.5, 2.88, 34.09], [-4.49, 3.07, 32.1], [-2.95, 4.43, 32.0], [-3.11, 4.41, 29.86], [-4.48, 2.85, 30.07], [-4.38, 2.9, 28.17], [-2.93, 4.33, 27.74], [-3.01, 7.32, 37.99], [-4.49, 8.8, 38.22], [-4.49, 5.84, 36.2], [-3.0, 7.32, 36.11], [-3.01, 7.32, 34.09], [-4.5, 5.84, 34.09], [-4.47, 5.67, 32.09], [-2.99, 7.21, 32.05], [-3.05, 7.11, 29.9], [-4.58, 5.88, 29.99], [-4.45, 5.54, 27.95], [-3.12, 7.44, 28.06], [-0.04, 1.41, 37.99], [-1.52, 2.89, 38.22], [-1.52, 8.8, 36.2], [-0.04, 1.41, 36.11], [-0.05, 1.41, 34.09], [-1.53, 8.79, 34.09], [-1.76, 8.81, 32.15], [-0.19, 1.41, 32.08], [-0.21, 1.4, 30.04], [-1.56, 8.7, 30.1], [-1.51, 0.13, 28.2], [-0.12, 1.45, 27.94], [-0.04, 4.36, 37.99], [-1.52, 5.84, 38.22], [-1.52, 2.89, 36.2], [-0.04, 4.36, 36.11], [-0.05, 4.36, 34.09], [-1.53, 2.88, 34.09], [-1.65, 2.98, 32.15], [-0.03, 4.29, 32.11], [-0.07, 4.42, 30.1], [-1.56, 2.98, 30.03], [-1.64, 2.83, 28.12], [0.07, 4.25, 28.06], [-0.04, 7.32, 37.99], [-1.52, 8.8, 38.22], [-1.52, 5.84, 36.2], [-0.04, 7.32, 36.11], [-0.05, 7.32, 34.09], [-1.53, 5.84, 34.09], [-1.35, 5.86, 32.0], [-0.04, 7.44, 32.16], [-0.12, 7.19, 30.2], [-1.57, 5.79, 29.95], [-1.04, 5.79, 27.86], [-0.04, 7.41, 28.16]], "largest_force_eV_per_A": 0.064}, "notes_on_the_results": {"warnings": ["Alone, the slab of CuPN₂ has states deep in its gap, as a face that isn't fully reconstructed does. Its bare levels, the dipole and the work may therefore be far from a real surface's, and so may the line-up where the crystals hardly bond.", "The Fermi level has reached r²SCAN's own valence band, whose carriers hold it back, so the barriers are less sure. The edges are read just behind the relaxed atoms."]}, "run_times": ["structure search with the learned potential PET-MAD and D3 (268 atoms): 842 s on 16 vCPUs (AMD EPYC).", "r²SCAN+rVV10 potentials and edges of a bulk crystal in our DFT code (8 atoms): 6 s on 16 vCPUs (AMD EPYC).", "HSE06 band edges of a bulk crystal in our DFT code (8 atoms): 8 s on 16 vCPUs (AMD EPYC).", "r²SCAN+rVV10 relaxation of a slab in our DFT code, 4 runs (108 to 268 atoms): 146 to 2,692 s each on 16 vCPUs (AMD EPYC, Intel Xeon).", "r²SCAN+rVV10 single point of a slab in our DFT code (268 atoms): 694 s on 60 vCPUs (Intel Xeon).", "r²SCAN+rVV10 single point of a slab in our DFT code, 2 runs (108 to 160 atoms): 180 to 480 s each on 16 vCPUs (Intel Xeon)."]}